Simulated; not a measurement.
{"property": "energy of a planar fault", "host": "Cu3Au", "host_structure": "L1₂", "fault": "coherent twin boundary on (1 1 1)", "condition": "+2% of biaxial strain", "series": ["The coherent twin boundary on (1 1 1) in L1₂ Cu3Au, by biaxial strain"], "definition": "The energy is the excess over the perfect crystal, for each unit of the fault's area. The crystal is mirrored across the boundary. The strain lies in the fault's plane, and the crystal is free along the normal.", "method": "r²SCAN, with plane waves and PAW, in a periodic cell of 64 atoms with no vacuum, and two boundaries in its 34 Å. Its structure was searched for in the unstrained neutral crystal. The learned potential PET-MAD relaxed 4 shaken starts, and 4 in cells doubled in the plane. r²SCAN relaxed the ideal structure, the potential's lowest and a shake of the best, with the atoms and the cell's third vector free. No atom was added or removed. The best was then shaken and relaxed again with the biaxial strain, so a quite different form that this favours would be missed. The plane waves faded out smoothly about a cutoff of 450 eV, with Gaussian smearing of 0.2 eV, and energies are taken to zero width. It was relaxed on 8×8×2 k-points, and its energy is on 15×15×3. The DFT code's search for lower electronic states ran on each final structure, on the coarser mesh, and included magnetic ones. PBEsol, RPBE and LDA repeated it as single points on r²SCAN's structures, at 360, 360 and 360 eV. The structures were scaled by 0.994 for PBEsol, 1.024 for RPBE and 0.983 for LDA, which brings the pure host to that functional's own volume. There is no spin–orbit coupling, and no vibration or temperature. Neighbours are listed out to 3.22 Å, or to 1.22 times the nearest one's distance if that is more.", "known_errors": "Boundaries of this sort haven't been checked against measurements. Cells half as long again moved 14 faults' energies by 1.2 mJ/m² (0.5%) on average, and at most by 9 (2.5%). A search with about three times the starts changed none of 19 boundaries drawn at random. A metal's expansion is an estimate, corrected by the finer mesh's stress and a guessed stiffness, and can differ by 0.05 Å from its relaxed structure's. The effect of strain or of carriers hasn't been checked against measurements.", "fault_energy_mJ_per_m2": {"r2SCAN": 36.8, "PBEsol": 45.1, "RPBE": 32.8, "LDA": 48.4}, "agreement": "The methods agree on the sign. They span 15.6, or 38% of their mean size.", "at_the_fault_r2SCAN": {"energy_for_each_cell_of_the_plane_meV": 57.8, "area_of_that_cell_ang2": 25.12, "on_the_coarser_mesh_mJ_per_m2": 28.3, "expansion_along_the_normal_ang": 0.0, "nearest_inequivalent_atoms": [{"element": "Au", "height_ang": -4.24, "neighbours_ang": "6 Cu at 2.626, 6 Cu at 2.693", "bader_charge_e": -0.58}, {"element": "Cu", "height_ang": -4.23, "neighbours_ang": "2 Cu at 2.619, 1 Au at 2.632, 2 Cu at 2.632, 1 Au at 2.637, 4 Cu at 2.693, 2 Au at 2.693", "bader_charge_e": 0.19}, {"element": "Cu", "height_ang": -2.13, "neighbours_ang": "2 Cu at 2.612, 2 Cu at 2.619, 1 Au at 2.628, 1 Au at 2.634, 4 Cu at 2.693, 2 Au at 2.693", "bader_charge_e": 0.2}, {"element": "Au", "height_ang": -2.1, "neighbours_ang": "3 Cu at 2.637, 3 Cu at 2.658, 6 Cu at 2.693", "bader_charge_e": -0.57}, {"element": "Cu", "height_ang": 0.0, "neighbours_ang": "2 Cu at 2.566, 4 Cu at 2.612, 2 Au at 2.658, 2 Au at 2.694, 2 Cu at 2.820", "bader_charge_e": 0.18}, {"element": "Au", "height_ang": 0.0, "neighbours_ang": "6 Cu at 2.634, 6 Cu at 2.694", "bader_charge_e": -0.56}]}, "perfect_crystal_r2SCAN": {"space_group": "Pm-3m (221)", "unstrained_cell_to_which_the_indices_refer": {"a_ang": 3.734, "b_ang": 3.734, "c_ang": 3.734, "alpha": 90.0, "beta": 90.0, "gamma": 90.0}, "bulk_modulus_at_fixed_shape_and_sites_GPa": 161, "stress_xx_yy_zz_GPa_tension_positive": [4.7, 4.7, 0.0], "atoms": [{"element": "Cu", "neighbours_ang": "2 Au at 2.628, 4 Cu at 2.628, 2 Au at 2.693, 4 Cu at 2.693", "bader_charge_e": 0.19}, {"element": "Au", "neighbours_ang": "6 Cu at 2.628, 6 Cu at 2.693", "bader_charge_e": -0.57}]}, "structure_r2SCAN": {"space_group": "P6_3/mmc (194)", "cell_ang": [[5.386, 0.0, 0.0], [2.693, 4.665, 0.0], [0.0, 0.0, 33.907]], "atoms_ang": ["Au 5.384 3.112 0.013", "Cu 1.344 0.779 0.013", "Cu 2.691 3.112 0.013", "Cu 4.037 0.779 0.013", "Au 2.691 1.557 2.135", "Cu 6.727 3.887 2.133", "Cu 5.384 1.560 2.133", "Cu 4.041 3.887 2.133", "Au -0.002 0.002 4.245", "Cu 4.038 2.334 4.258", "Cu 2.691 0.001 4.258", "Cu 1.344 2.334 4.258", "Au 5.384 3.112 6.389", "Cu 1.343 0.779 6.364", "Cu 2.691 3.113 6.364", "Cu 4.038 0.779 6.364", "Cu 3.974 3.926 8.489", "Cu 5.384 1.484 8.489", "Cu 6.794 3.926 8.489", "Au 2.691 1.557 8.489", "Cu 4.038 0.779 10.615", "Cu 2.691 3.113 10.615", "Cu 1.343 0.779 10.615", "Au 5.384 3.112 10.590", "Cu 1.344 2.334 12.721", "Cu 2.691 0.001 12.721", "Cu 4.038 2.334 12.721", "Au -0.002 0.002 12.734", "Cu 4.041 3.887 14.846", "Cu 5.384 1.560 14.846", "Cu 6.727 3.887 14.846", "Au 2.691 1.557 14.844", "Cu 4.037 0.779 16.966", "Cu 2.691 3.112 16.966", "Cu 1.344 0.779 16.966", "Au 5.384 3.112 16.966", "Cu 1.341 2.336 19.087", "Cu 2.691 -0.002 19.087", "Cu 4.041 2.336 19.087", "Au -0.002 0.002 19.088", "Cu 4.038 3.889 21.211", "Cu 5.384 1.557 21.211", "Cu 6.730 3.889 21.211", "Au 2.691 1.557 21.198", "Cu 4.037 0.780 23.318", "Cu 2.691 3.111 23.318", "Cu 1.345 0.780 23.318", "Au 5.384 3.112 23.342", "Cu 1.408 2.298 25.443", "Cu 2.691 0.075 25.443", "Cu 3.974 2.298 25.443", "Au -0.002 0.002 25.443", "Au 5.384 3.112 27.544", "Cu 1.345 0.780 27.568", "Cu 2.691 3.111 27.568", "Cu 4.037 0.780 27.568", "Au 2.691 1.557 29.688", "Cu 6.730 3.889 29.674", "Cu 5.384 1.557 29.674", "Cu 4.038 3.889 29.674", "Au -0.002 0.002 31.797", "Cu 4.041 2.336 31.799", "Cu 2.691 -0.002 31.799", "Cu 1.341 2.336 31.799"]}, "run_times": ["r²SCAN relaxation of the perfect crystal, in the DFT code (4 atoms): 24 s on 8 vCPUs (AMD EPYC).", "a search of a boundary's structures on the learned potential PET-MAD (64 atoms): 56 s on 16 vCPUs (Intel Xeon).", "r²SCAN relaxation of a fault, with single points of it and of the perfect crystal, in the DFT code (64 atoms): 2,063 s on 16 vCPUs (Intel Xeon).", "r²SCAN relaxation of a fault under its strain or carriers, with single points of it and of the perfect crystal, in the DFT code (64 atoms): 3,657 s on 16 vCPUs (Intel Xeon).", "PBEsol search for the perfect crystal's volume, in the DFT code (4 atoms): 5 s on 8 vCPUs (AMD EPYC).", "PBEsol single points on r²SCAN's structures, in the DFT code (64 atoms): 370 s on 16 vCPUs (AMD EPYC).", "RPBE search for the perfect crystal's volume, in the DFT code (4 atoms): 9 s on 8 vCPUs (AMD EPYC).", "RPBE single points on r²SCAN's structures, in the DFT code (64 atoms): 950 s on 16 vCPUs (Intel Xeon).", "LDA search for the perfect crystal's volume, in the DFT code (4 atoms): 6 s on 8 vCPUs (AMD EPYC).", "LDA single points on r²SCAN's structures, in the DFT code (64 atoms): 507 s on 16 vCPUs (AMD EPYC)."]}